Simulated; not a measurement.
{"formula": "Mn6AlGe", "space_group": "P4/mmm", "property": "magnetic ground state among collinear orders", "method": {"name": "r²SCAN", "program": "dft", "known_error": "On metals of V to Ni other than oxides and halides in our tests, it told rightly whether a magnet has a net moment or is an antiferromagnet in 82 of 96, made strong magnets' net moments 14% too large on average, and gave moments to 13 of 22 that have no magnetic order. Its competing phases and elements may have used one too. Put on one zero, their energies agreed within 0.13 meV per atom in nine of ten, but about one magnetic run in fifty ended in another state."}, "notes": ["The moments are spins alone, and a site's is that within a sphere whose radius is about 0.4 of its atom's shortest bond.", "A label such as Mn1 counts that element's sites, in the structure's order.", "Moments that are too large can reverse the polarisation's sign, as they do in iron.", "In our tests r²SCAN made most magnetic metals' net moments too large, a few by over half. A weak moment can be several times too large, and even a large one may not be real.", "r²SCAN's large moments on Mn made several metals' volumes over 5% too large in our tests."], "caution": "Some of these results are doubtful; see the notes after them.", "values": {"magnetic_order": "ferrimagnetic", "kind_of_order_is_decided_in_this_method": true, "net_moment_μB_per_formula_unit": 0.2, "magnetisation_T": 0.022, "site_moments_μB": {"Mn1": -2.73, "Mn2": 2.87, "Mn3": [3.46, -3.46], "Al": 0.06, "Ge": -0.05}, "spin_polarisation_at_fermi_level_percent": -8, "list_of_orders": [{"order": "the ground state's order (spins opposed in all of the Mn3–Mn3 pairs at 2.69 Å, half of the Mn2–Mn3 pairs at 2.70 Å and all of the Mn1–Mn2 pairs at 3.83 Å)", "energy_meV_per_magnetic_atom": -96}, {"order": "spins opposed in none of the Mn3–Mn3 pairs at 2.69 Å, half of the Mn2–Mn3 pairs at 2.70 Å and all of the Mn1–Mn2 pairs at 3.83 Å", "energy_meV_per_magnetic_atom": -87}, {"order": "spins opposed in half of the Mn3–Mn3 pairs at 2.69 Å, 3/4 of the Mn2–Mn3 pairs at 2.70 Å and all of the Mn1–Mn2 pairs at 3.83 Å", "energy_meV_per_magnetic_atom": -82}, {"order": "parallel spins", "energy_meV_per_magnetic_atom": 0}]}, "structure": {"cell": {"a": 3.748, "c": 7.735}, "sites": [["Mn", "1a", 0, 0, 0], ["Mn", "1b", 0, 0, 0.5], ["Mn", "4i", 0, 0.5, 0.2509], ["Al", "1c", 0.5, 0.5, 0], ["Ge", "1d", 0.5, 0.5, 0.5]], "relaxed_in": "r²SCAN", "starting_structure": "a guess, made by putting other elements into another crystal's structure, and relaxing or resizing it with learned potentials"}, "ground_state": {"method": "r²SCAN", "program": "dft", "energy_above_hull_meV_per_atom": 27}, "notes_on_the_results": {"notes": ["By their coarse meshes of k-points, the list's energies can be several meV off.", "The polarisation is averaged over about 0.1 eV, and is negative since it favours the minority spin.", "Spins are opposed in all of the Mn3–Mn3 pairs at 2.65 Å and in half of the Mn2–Mn3 pairs at 2.69 Å.", "This is the lowest state found from 20 collinear starts. The list's distances and energies, per Mn, are from rougher runs with fewer k-points, on the structure relaxed from parallel spins. With the two compared states relaxed and with the full k-points, this state lies 103 meV per Mn below parallel spins. The list leaves out further states, from −80 up.", "In its magnetic order, a distortion shifts atoms by up to 0.02 Å, which is averaged out in the structure that is given."]}}